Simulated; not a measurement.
{"formula": "Sc3HfIr12", "space_group": "P4/mmm", "property": "plasma frequency and Fermi velocity", "method": {"name": "r²SCAN", "program": "The DFT code and BoltzTraP2 26.3.1", "known_error": "In our tests on 28 metals, its plasma frequencies missed the measured ones by 13% in the median and were mostly too high, most of all in the magnets Fe and FeSn, at 1.7 and 2.6 times the measured."}, "notes": ["The sums over the Fermi surface are at 300 K, without spin–orbit coupling. The plasma frequency is Drude's, unscreened. All electrons are taken to have one mean free path λ, which isn't calculated. Correlations that make electrons heavier are left out."], "caution": "Some of these results are doubtful; see the notes after them.", "values": {"plasma_frequency_eV": 5.54, "rms_fermi_velocity_1e5_m_per_s": 4.05, "resistivity_times_mean_free_path_1e-16_ohm_m2": 7.46, "lowest_plasma_frequency_eV": 5.0, "highest_plasma_frequency_eV": 5.79, "resistivity_times_mean_free_path_along_best_axis_1e-16_ohm_m2": 6.82, "resistivity_times_mean_free_path_along_worst_axis_1e-16_ohm_m2": 9.19}, "structure": {"cell": {"a": 3.926, "c": 15.691}, "sites": [["Sc", "1a", 0, 0, 0], ["Sc", "2g", 0, 0, 0.2496], ["Hf", "1b", 0, 0, 0.5], ["Ir", "1c", 0.5, 0.5, 0], ["Ir", "1d", 0.5, 0.5, 0.5], ["Ir", "2h", 0.5, 0.5, 0.249], ["Ir", "4i", 0, 0.5, 0.1247], ["Ir", "4i", 0, 0.5, 0.3745]], "relaxed_in": "r²SCAN", "starting_structure": "a guess, made by putting other elements into another crystal's structure, and relaxing or resizing it with learned potentials"}, "ground_state": {"method": "r²SCAN", "program": "dft", "energy_above_hull_meV_per_atom": 9, "magnetic_order": "none"}, "notes_on_the_results": {"notes": ["The plasma frequency is 5.79 eV in the ab plane and 5.00 along c, with a root mean square of 5.54. On their own k-mesh, these sums have 1.08 states per eV and atom at the Fermi level.", "The resistivity times λ is 6.82 × 10⁻¹⁶ Ω m² in the ab plane and 9.19 along c, with a harmonic mean of 7.46.", "A check of the slopes at some points suggests that the interpolation makes the plasma frequency about 4% too low."]}, "run_times": {"this_property": ["r²SCAN single point with band energies, 33 runs (16 atoms, 196 k-points): from 10 s (bands at 98 k-points) to 58 s (bands at 320 k-points) on 16 vCPUs, summing to 20 min.", "BoltzTraP2, band interpolation and Boltzmann transport, 5 runs (16 atoms, 19 bands): from 7 s (44 irreducible k-points) to 23 s (1,377 irreducible k-points) on 4 vCPUs, summing to 58 s.", "BoltzTraP2, band interpolation and Boltzmann transport, 2 runs (16 atoms, 19 bands): 82 s (3,750 irreducible k-points) and 10 min (10,008 irreducible k-points) on 32 vCPUs.", "Together these used 12 vCPU-hours."]}}